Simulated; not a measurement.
{"series": "Adsorption of HBr on monoclinic HfO₂(-111)", "what_changes": "how the surface is ended", "about": "These values are gathered from the members' own records, and the series may have further members that aren't given here. A pair of members is compared in the methods that have both. The methods disagree on it if two put it in opposite orders, each by more than any stated margin, and it's otherwise too close to tell if one is within that margin. Signs are counted likewise. A percentage is null where the mean size is within the margin. Agreement between methods doesn't show that they're right.", "quantities": [{"quantity": "adsorption energy, in eV", "methods_and_checks": ["Plane-wave PAW DFT, with one adsorbate in a periodic slab's cell. A learned potential proposed the poses, r²SCAN+rVV10 relaxed the best, and the other functionals took its lowest structure, which they relaxed again on metals and left as it was elsewhere, so another form may be lower in them. Each value is for the lowest structure found in which the adsorbate stays whole, counted from the clean slab and the free adsorbate, and is negative for binding. A member that reacted in every start, or in effect in its lowest structure, is missing. Reactions weren't searched for and no barrier was calculated, so a member with no remark on a lower product may be only metastable too. Members can also differ in their cell, as each one's coverage shows, and unlike surfaces in their slab's thickness and in how fully they're ended."], "members": [{"member": "bare monoclinic HfO₂(-111)", "note": "0.8 per nm²; Br bonded to the surface's Hf at 3.05 Å; the search also met a lower product of a reaction, at -2.30 eV in r²SCAN+rVV10; its class is unchecked against measurements", "r²SCAN+rVV10": -0.5, "rev-vdW-DF2": -0.41, "RPBE-D3": -0.36, "HSE06-D3": -0.53, "ωB97M-V": -0.51}, {"member": "chlorinated monoclinic HfO₂(-111), with 2.3 terminal Cl and 6.9 bridging Cl per nm²", "note": "0.8 per nm²; hydrogen-bonded; its class is unchecked against measurements", "r²SCAN+rVV10": -0.28, "rev-vdW-DF2": -0.26, "RPBE-D3": -0.26, "HSE06-D3": -0.35, "ωB97M-V": -0.27}, {"member": "fluorinated monoclinic HfO₂(-111), with 18.3 F per nm²", "note": "0.8 per nm²; Br partly bonded to the surface's Hf at 3.38 Å; counted from a metastable form of the clean slab; its class is unchecked against measurements", "r²SCAN+rVV10": -0.37, "rev-vdW-DF2": -0.25, "RPBE-D3": -0.14, "HSE06-D3": -0.39, "ωB97M-V": -0.38}, {"member": "hydroxylated monoclinic HfO₂(-111), with 2.3 terminal OH and 2.3 bridging OH per nm²", "note": "0.8 per nm²; Br bonded to the surface's Hf at 3.20 Å, hydrogen-bonded; the search also met a lower product of a reaction, at -1.86 eV in r²SCAN+rVV10; its class is unchecked against measurements", "r²SCAN+rVV10": -0.62, "rev-vdW-DF2": -0.52, "RPBE-D3": -0.5, "HSE06-D3": -0.64, "ωB97M-V": -0.55}, {"member": "hydroxylated monoclinic HfO₂(-111), with 2.3 terminal OH, 2.3 bridging OH and 2.3 H₂O per nm²", "note": "0.8 per nm²; Br bonded to the surface's Hf at 3.10 Å; the search also met a lower product of a reaction, at -1.70 eV in r²SCAN+rVV10; its class is unchecked against measurements", "r²SCAN+rVV10": -0.44, "rev-vdW-DF2": -0.34, "RPBE-D3": -0.29, "HSE06-D3": -0.46, "ωB97M-V": -0.43}], "agreement": {"margin": 0.05, "all methods": {"on_each_member's_sign": {"agree": 5, "disagree": 0}, "on_each_pair's_order": {"agree": 6, "disagree": 1, "too_close_to_tell": 3}}, "rev-vdW-DF2 against r²SCAN+rVV10": {"on_each_member's_sign": {"agree": 5, "disagree": 0}, "on_each_pair's_order": {"agree": 9, "disagree": 0, "too_close_to_tell": 1}, "mean_difference": 0.086, "mean_absolute_difference_as_percent_of_the_mean_size": 19.5, "mean_absolute_difference_in_changes_between_members_as_percent_of_their_mean_size": 25.9}, "RPBE-D3 against r²SCAN+rVV10": {"on_each_member's_sign": {"agree": 5, "disagree": 0}, "on_each_pair's_order": {"agree": 8, "disagree": 1, "too_close_to_tell": 1}, "mean_difference": 0.132, "mean_absolute_difference_as_percent_of_the_mean_size": 29.9, "mean_absolute_difference_in_changes_between_members_as_percent_of_their_mean_size": 55.6}, "HSE06-D3 against r²SCAN+rVV10": {"on_each_member's_sign": {"agree": 5, "disagree": 0}, "on_each_pair's_order": {"agree": 9, "disagree": 0, "too_close_to_tell": 1}, "mean_difference": -0.032, "mean_absolute_difference_as_percent_of_the_mean_size": 7.2, "mean_absolute_difference_in_changes_between_members_as_percent_of_their_mean_size": 13.6}, "ωB97M-V against r²SCAN+rVV10": {"on_each_member's_sign": {"agree": 5, "disagree": 0}, "on_each_pair's_order": {"agree": 8, "disagree": 0, "too_close_to_tell": 2}, "mean_difference": 0.014, "mean_absolute_difference_as_percent_of_the_mean_size": 5.0, "mean_absolute_difference_in_changes_between_members_as_percent_of_their_mean_size": 22.2}}}]}